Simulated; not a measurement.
{"formula": "Y2Mg17Ru4", "space_group": "I-42m", "property": "orbital make-up of the electronic states", "method": {"name": "r²SCAN, with Löwdin's projections of the states", "program": "our DFT code", "known_error": "In our tests on 61 crystals, our DFT code and VASP agreed within 0.05 eV on a centre and 1 point on a share nine times in ten, but another choice of orbitals often changes a share by 10 to 60% of itself, and typically moves a centre by 0.1 eV, or by 0.3 for an early metal's d and 0.7 for a metal's p."}, "notes": ["Our DFT code projects the states on free atoms' orbitals, made orthogonal by Löwdin's method, and our own script averages over energy, so counts and shares are approximate.", "A shell's centre is the mean energy of the middle 80% of its filled states, over all its element's atoms, and its marks are the means around their 10% and 90% points. Its count includes its share of the bonds, so a formally empty shell has one too.", "Energies are from the Fermi level, and states are counted down to −12 eV, or −17 for Y 4d. A shell may have gaps between its marks, so its centre is a mean and needn't be a level. Weight in a distant band can pull a mark far out, and the centre too.", "Densities of states are of both spins, and are converged to about 5%, except beside narrow peaks and in dips. Those at the Fermi level are averaged over about 0.1 eV, so beside a steep edge they take in its tail.", "The d shell of Y is wide enough to take in part of the neighbours' states, so its weight in the filled states and at the Fermi level can be too high."], "caution": "Some of these results are doubtful; see the notes after them.", "values": {"filled_shells": {"Y 4d": {"electrons_per_atom": 2.6, "centre_eV": -1.99, "lower_mark_eV": -3.5, "upper_mark_eV": -0.3}, "Ru 4d": {"electrons_per_atom": 8.2, "centre_eV": -1.79, "lower_mark_eV": -2.8, "upper_mark_eV": -0.8}}, "states_at_the_fermi_level_per_eV_per_atom": 0.51, "mean_states_per_eV_per_atom_in_ranges_from_the_fermi_level": {"−1.5 to 0 eV": 0.61, "−0.3 to 0 eV": 0.54, "0 to 0.3 eV": 0.47, "0 to 1.5 eV": 0.44}, "shares_at_the_fermi_level_percent": {"Ru 4d": 27, "Y 4d": 11, "the rest": 61}, "states_at_the_fermi_level_per_eV_per_atom_of_its_element": {"Y 4d": 0.67, "Ru 4d": 0.8}}, "structure": {"cell": {"a": 9.925, "c": 9.974}, "sites": [["Y", "4e", 0, 0, 0.3315], ["Mg", "2a", 0, 0, 0], ["Mg", "8g", 0.3072, 0, 0.5], ["Mg", "8i", 0.2164, 0.2164, 0.0692], ["Mg", "16j", 0.0492, 0.2957, 0.8112], ["Ru", "8i", 0.1821, 0.1821, 0.3333]], "relaxed_in": "r²SCAN", "starting_structure": "a guess, made by putting other elements into another crystal's structure, and relaxing or resizing it with learned potentials"}, "ground_state": {"method": "r²SCAN", "program": "our DFT code", "energy_above_hull_meV_per_atom": 76, "magnetic_order": "none"}, "notes_on_the_results": {"notes": ["Within 1.5 eV of the Fermi level the density of states, per eV and atom and averaged over about 0.1 eV, is highest (1.12) at the lower end of that range. Within 1.5 eV of the Fermi level it is lowest (0.32) at +1.30 eV.", "The rest of the states lies in shells that aren't named, such as most elements' outer s, or in no orbital, as between the atoms. At the Fermi level it is so large that the named shells are a poor description. Most metals' empty p shells aren't projected on, so their neighbours' counts and shares take in part of that weight."]}, "run_times": {"this_property": ["Our DFT code, r²SCAN single point with density of states (23 atoms, 5×5×5 k-mesh, 10×10×10 k-mesh for the density of states): 54 s on 16 vCPUs (AMD EPYC)."]}}